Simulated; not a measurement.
{"property": "local vibrational modes of a defect", "host": "Hf₀.₅Zr₀.₅O₂ in hafnia's polar orthorhombic form, with Hf and Zr in alternate (001) planes", "formula": "HfZrO4", "defect": "C on a site of O paired with C on a site of O", "symbol": "C_O–C_O", "charge": "+4", "space_group_of_the_host": "Pc", "series": ["Local modes of C on a site of O paired with another defect, in Hf₀.₅Zr₀.₅O₂ in hafnia's polar orthorhombic form, with Hf and Zr in alternate (001) planes", "Local modes of C_O–C_O in Hf₀.₅Zr₀.₅O₂ in hafnia's polar orthorhombic form, with Hf and Zr in alternate (001) planes, by charge", "Local modes of C_O–C_O(+4) across hosts"], "method": "Every value is calculated by DFT, and not measured, in the plane-wave PAW program VASP 6.6.1, and is in the meta-GGA r²SCAN unless it's under another method's name. The cell has 96 sites, on the lattice of r²SCAN in our DFT code, with one mean-value k-point, a cutoff of 500 eV and the PAW files C_GW_new, Hf_sv_GW, O_GW_new and Zr_sv_GW. Its charge has a uniform background, and its forces no correction for that. Each run began with a rough one in PBEsol, from neutral atoms, whose mismatch in charge can set off a BRMIX warning there. The form and spin that it starts from were the lowest at this charge in HSE06, in a search of many sites, shapes and spins in our DFT code, on an earlier build, in which this charge is stable for some Fermi levels. That leaves out states whose carrier spreads into the host's bands. Such a search misses a lower form in about 4% of cases. r²SCAN relaxed that start, and moved each light atom (C#2 and C#1) by ±0.02 Å along three axes. The other force constants began as the perfect supercell's in r²SCAN, with guessed springs for new bonds. Those that a local mode needs were then calculated, by further moves along it, until at least 95% of it lay along calculated moves. That analysis is by our own code. To compare methods, the screened hybrid HSE06 and the GGAs PBEsol and RPBE were each set to relax the defect in that cell, and to move it there along the highest of those modes, up to three (only the highest of a degenerate set), allowing for a small change in their shape. All keep that one lattice. Each method's own would change its values. There is no dispersion term, spin–orbit coupling, temperature or zero-point expansion of the lattice.", "lab_check": "For modes of heavier atoms, r²SCAN passed a check against 45 measured lines in semiconductors, with none in an oxide. It found no mode for one. Its harmonic values of the rest were 2.0% off on average and 9% at worst, and its changes between defects in one host were 8% off, with the right sign in 269 of the 270 that were over 3%. HSE06 was about 2% off, and PBEsol and RPBE 3 to 4% too low. Over both H and heavier atoms, 45 isotope shifts were 4.6% off. Most of the measured lines were read in abstracts, reviews and tables, and no mode in a gap of the host's bands was among them.", "known_error": "In 95 defects in oxides, nitrides and other crystals with wide gaps, a cell of about twice this size changed local modes by 0.5% on average and 2.6% at most, but for one that relaxed otherwise. A 2×2×2 k-mesh changed those of about 120 defects by 0.2% on average and 3% at most. Harder PAW files at 950 eV changed 115 defects' modes by 0.5% on average and 7% at most. Moving every atom changed three defects' by at most 0.2%. A mode near a band's edge can count as local in one cell and not in another, and one can be missed if it's weakly localised, above all in a gap, or if it lies mostly on a displaced neighbour. Under 1,000 cm⁻¹ HSE06's values, which come from its forces, are now and then rough. ", "definitions": "A local mode here lies outside the perfect crystal's phonon bands (over 1% above their top, or in a gap and 2.5% clear of them), and has at least 30% of its kinetic energy on the light atoms and their neighbours. The defect's other atoms may have modes of their own, which are given apart, and only where they were calculated and lie over 2% above the bands. The point group is that of the atoms within about 3 Å of the defect, to 0.05 Å. Modes that it makes degenerate are given as one, at their mean, since the cell's shape and its k-points can split them, and can lower the point group too. Wavenumbers are harmonic unless they're called anharmonic, and are for each element's commonest isotope. Whether a mode shows in infrared absorption or Raman scattering isn't calculated. A light atom's force constants and own wavenumbers are with every other atom held, along its three principal axes, and aren't lines of a spectrum. Its quartiles are those of the wavenumbers among which its kinetic energy along that axis is shared once all atoms move. Inside the host's bands these are rough, since they rest mostly on the perfect crystal's force constants, and are no sharp lines. A small v is a vacancy.", "notes": ["In the search r²SCAN preferred a somewhat different structure, so in r²SCAN this one may be metastable."], "structure_in_r²SCAN": {"shape": "One C lies 0.61 Å from a 4-fold site of O, with 1 C at 1.34 Å, 2 Zr at 2.22 to 2.29 Å, 2 Hf at 2.39 to 2.71 Å and 5 O at 2.40 to 2.81 Å. One C lies between the sites, with 1 C at 1.34 Å, 2 O at 1.36 to 1.37 Å, 2 Zr at 2.53 to 2.58 Å and 2 Hf at 2.60 to 2.87 Å. A 4-fold site of O is empty, 2.03 Å from the C and 1.58 Å from the C. Those two atoms are 1.34 Å apart. Of the host's other atoms, these have drawn together: O–Zr from 3.23 to 2.22 Å and Zr–O from 3.23 to 2.43 Å. Of the host's other atoms, these have drawn apart: Zr–O from 2.26 to 2.95 Å.", "point_group": "C1", "atoms_Å": {"C#1": "0.000 0.000 0.000", "C#2": "-0.635 0.641 -0.995", "O#3": "-1.604 0.096 -1.787", "O#4": "-0.329 1.893 -1.468", "Zr#5": "-1.377 -1.699 -0.374", "Zr#6": "1.722 1.469 -0.339", "Hf#7": "-1.117 1.105 1.800", "Hf#8": "-1.084 1.271 -3.477", "O#9": "0.621 2.235 1.245", "O#10": "-2.702 0.014 0.552", "Hf#11": "1.585 -1.285 1.785", "O#12": "2.166 2.966 -1.556"}, "largest_force_left_eV/Å": 0.009}, "electrons_in_r²SCAN": {"net_spin_μB": 0, "least_gap_within_one_spin_at_the_k_point_eV": 3.73, "energies_of_other_net_spins_above_it_unrelaxed_eV": {"2 μB": 3.43}}, "top_of_the_host's_phonon_bands_in_r²SCAN": "784 cm⁻¹, from the force constants of a perfect cell of 144 sites. Those lack the long-range field of the longest longitudinal optical waves, which may lie higher, or in a gap. Without that field a gap among the optical bands can also close, and a mode in it then isn't listed.", "local_modes": [{"r²SCAN_wavenumber_cm⁻¹": 1498, "degeneracy": 1, "lies": "91% above the host's phonon bands", "motion": "It's shared by C#1 and C#2.", "shares_of_its_kinetic_energy": {"C#2": 0.58, "C#1": 0.41}, "moves_for_a_longest_of_1": {"C#1": "0.39 -0.38 0.63", "C#2": "-0.46 0.45 -0.77", "O#3": "0.04 -0.01 0.05", "O#4": "0.02 -0.04 0.05"}, "changes_of_bonds_with_those_moves": {"C#1–C#2": 1.83, "C#2–O#3": -0.64, "C#2–O#4": -0.63, "C#2–Zr#5": 0.47, "C#2–Zr#6": 0.47, "C#2–Hf#8": -0.93, "C#2–Hf#7": 0.6, "C#1–Hf#7": -0.11, "C#1–O#3": 0.68, "C#1–O#4": 0.67, "C#1–Hf#11": -0.82, "C#1–O#10": 0.25}, "isotopes_in_r²SCAN": [{"change": "¹³C in place of ¹²C at C#2 and C#1", "wavenumber_cm⁻¹": 1440, "shift_cm⁻¹": -58.2}], "by_method_cm⁻¹": {"r²SCAN": 1498, "HSE06": 1529, "PBEsol": 1470, "RPBE": 1473}, "methods'_range_as_%_of_their_mean": 3.9}, {"r²SCAN_wavenumber_cm⁻¹": 1092, "degeneracy": 1, "lies": "39% above the host's phonon bands", "shares_of_its_kinetic_energy": {"C#2": 0.72, "O#3": 0.12, "O#4": 0.1, "C#1": 0.03}, "moves_for_a_longest_of_1": {"C#1": "-0.13 -0.17 -0.01", "C#2": "0.60 0.79 0.12", "O#3": "-0.26 -0.20 -0.14", "O#4": "-0.11 -0.30 0.06"}, "changes_of_bonds_with_those_moves": {"C#2–O#3": 1.16, "C#2–O#4": -1.13, "C#2–Zr#5": 0.89, "C#2–Zr#6": -0.84, "C#2–Hf#7": -0.15, "C#1–Zr#5": -0.21, "C#1–Zr#6": 0.2, "C#1–O#3": 0.19, "C#1–O#4": -0.14, "C#1–O#9": 0.2, "C#1–O#10": -0.13}, "isotopes_in_r²SCAN": [{"change": "¹³C in place of ¹²C at C#2 and C#1", "wavenumber_cm⁻¹": 1060, "shift_cm⁻¹": -32.1}], "by_method_cm⁻¹": {"r²SCAN": 1092, "HSE06": 1168, "PBEsol": 1098, "RPBE": 1075}, "methods'_range_as_%_of_their_mean": 8.4}, {"r²SCAN_wavenumber_cm⁻¹": 938, "degeneracy": 1, "lies": "20% above the host's phonon bands", "shares_of_its_kinetic_energy": {"O#3": 0.3, "O#4": 0.3, "C#1": 0.26, "C#2": 0.12}, "moves_for_a_longest_of_1": {"C#1": "0.46 -0.43 0.77", "C#2": "0.21 -0.28 0.57", "O#3": "-0.63 -0.24 -0.64", "O#4": "0.13 0.83 -0.40", "O#9": "0.02 0.05 0.03", "O#10": "-0.05 0.02 -0.02", "O#12": "-0.03 0.06 -0.08"}, "changes_of_bonds_with_those_moves": {"C#1–C#2": 0.34, "C#2–O#3": 1.28, "C#2–O#4": 1.33, "C#2–Zr#5": -0.35, "C#2–Zr#6": -0.26, "C#2–Hf#8": 0.66, "C#2–Hf#7": -0.48, "C#1–Hf#7": -0.18, "C#1–O#3": 1.79, "C#1–O#4": 1.75, "C#1–Hf#11": -0.99, "C#1–O#10": 0.34}, "isotopes_in_r²SCAN": [{"change": "¹³C in place of ¹²C at C#2 and C#1", "wavenumber_cm⁻¹": 925, "shift_cm⁻¹": -13.3}], "by_method_cm⁻¹": {"r²SCAN": 938, "HSE06": 980, "PBEsol": 930, "RPBE": 918}, "methods'_range_as_%_of_their_mean": 6.5}, {"r²SCAN_wavenumber_cm⁻¹": 828, "degeneracy": 1, "lies": "6% above the host's phonon bands, but so near them that the longest longitudinal optical waves, which the cell lacks, may reach it", "shares_of_its_kinetic_energy": {"C#1": 0.54, "O#12": 0.1, "O#3": 0.09, "O#4": 0.07, "O#9": 0.03}, "moves_for_a_longest_of_1": {"C#1": "-0.65 -0.75 -0.10", "C#2": "0.02 -0.05 -0.08", "O#3": "0.10 -0.12 0.32", "O#4": "-0.01 0.28 -0.15", "O#9": "0.01 0.17 0.13", "O#10": "0.06 -0.05 -0.02", "O#12": "0.02 0.27 -0.26"}, "changes_of_bonds_with_those_moves": {"C#2–O#3": -0.26, "C#2–O#4": 0.32, "C#1–Zr#5": -1.04, "C#1–Zr#6": 0.96, "C#1–Hf#7": 0.11, "C#1–O#3": -0.79, "C#1–O#4": 0.76, "C#1–O#9": 1.04, "C#1–O#10": -0.68}, "isotopes_in_r²SCAN": [{"change": "¹³C in place of ¹²C at C#2 and C#1", "wavenumber_cm⁻¹": 814, "shift_cm⁻¹": -14.5}]}], "light_atoms_in_r²SCAN": [{"atom": "C#2", "neighbours_Å": {"C#1": 1.343, "O#3": 1.365, "O#4": 1.373, "Zr#5": 2.532, "Zr#6": 2.583, "Hf#8": 2.6, "Hf#7": 2.873}, "principal_axes": [{"axis": "0.45 -0.44 0.78", "force_constant_eV/Å²": 64.6, "own_wavenumber_cm⁻¹": 1210, "quartiles_cm⁻¹": [660, 1500, 1500]}, {"axis": "0.60 0.79 0.10", "force_constant_eV/Å²": 40.1, "own_wavenumber_cm⁻¹": 953, "quartiles_cm⁻¹": [580, 1090, 1090]}, {"axis": "0.66 -0.42 -0.62", "force_constant_eV/Å²": 18.7, "own_wavenumber_cm⁻¹": 652, "quartiles_cm⁻¹": [510, 740, 740]}]}, {"atom": "C#1", "neighbours_Å": {"C#2": 1.343, "Zr#5": 2.219, "Zr#6": 2.288, "Hf#7": 2.389, "O#3": 2.403, "O#4": 2.418, "O#9": 2.633, "Hf#11": 2.711, "O#10": 2.758}, "principal_axes": [{"axis": "-0.47 0.45 -0.76", "force_constant_eV/Å²": 53.2, "own_wavenumber_cm⁻¹": 1098, "quartiles_cm⁻¹": [550, 940, 1500]}, {"axis": "0.62 0.78 0.08", "force_constant_eV/Å²": 25.1, "own_wavenumber_cm⁻¹": 754, "quartiles_cm⁻¹": [670, 830, 830]}, {"axis": "0.63 -0.43 -0.65", "force_constant_eV/Å²": 9.7, "own_wavenumber_cm⁻¹": 469, "quartiles_cm⁻¹": [330, 400, 520]}]}], "bonds_by_method_Å": {"C#1–C#2": {"r²SCAN": 1.343, "HSE06": 1.343, "PBEsol": 1.354, "RPBE": 1.353}}, "host_crystal": {"primitive_cell_Å": ["0.0000 5.0511 0.0000", "-0.0077 0.0000 5.0781", "5.2654 0.0000 -0.0080"], "supercell_matrices": {"96 sites": [[0, 0, 2], [1, 2, 0], [-2, 0, 1]]}}, "run_times": ["r²SCAN relaxation, force constants and local modes, in VASP, in the small cell (96 atoms): 8,659 s on 16 vCPUs (AMD EPYC).", "HSE06 relaxation and displacements, in VASP, in the small cell (96 atoms): 12,054 s on 32 vCPUs (AMD EPYC).", "PBEsol relaxation and displacements, in VASP, in the small cell (96 atoms): 1,377 s on 16 vCPUs (AMD EPYC).", "RPBE relaxation and displacements, in VASP, in the small cell (96 atoms): 1,611 s on 16 vCPUs (AMD EPYC).", "r²SCAN single point at another spin, in VASP, in the small cell (96 atoms): 375 s on 16 vCPUs (AMD EPYC)."]}